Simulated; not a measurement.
{"formula": "La10Re2Br15", "space_group": "P-1", "property": "orbital make-up of the electronic states", "method": {"name": "r²SCAN+rVV10, with Löwdin's projections of the states", "program": "our DFT code", "known_error": "In our tests on 61 crystals, our DFT code and VASP agreed within 0.05 eV on a centre and 1 point on a share nine times in ten, but another choice of orbitals often changes a share by 10 to 60% of itself, and typically moves a centre by 0.1 eV, or by 0.3 for an early metal's d and 0.7 for a metal's p."}, "notes": ["Our DFT code projects the states on free atoms' orbitals, made orthogonal by Löwdin's method, and our own script averages over energy, so counts and shares are approximate.", "A shell's centre is the mean energy of the middle 80% of its filled states, over all its element's atoms, and its marks are the means around their 10% and 90% points. Its count includes its share of the bonds, so a formally empty shell has one too.", "Energies are from the valence-band top, and states are counted down to −12 eV, or −17 for La 5d and Br 4p. A shell may have gaps between its marks, so its centre is a mean and needn't be a level. Weight in a distant band can pull a mark far out, and the centre too.", "The shares of the highest filled and the lowest empty state are means over any states that are degenerate with them. Those within 0.3 eV can differ, since a flatter band nearby can outweigh that state.", "The rest of the states lies in shells that aren't named, such as most elements' outer s, or in no orbital, as between the atoms. Most metals' empty p shells aren't projected on, so their neighbours' counts and shares take in part of that weight.", "The d shell of La is wide enough to take in part of the neighbours' states, so its weight in the filled states can be too high.", "The f shell of La is empty in the free atom, so its count is mixed in from other states, and its weight in the filled states depends much on the projection.", "r²SCAN puts the empty f levels of La too low, so their share of the lowest empty states can be too high.", "These states are calculated without spin–orbit coupling, which would split Br 4p and Re 5d.", "The remaining notes are on the crystal's structure and ground state.", "The ground state's two gaps alone don't show whether spin–orbit coupling has inverted the bands.", "r²SCAN+rVV10 can choose the wrong magnetic order, or give one to a crystal that really has none."], "caution": "The crystal's structure or ground state is in some doubt; see the notes after the results.", "values": {"filled_shells": {"La 5d": {"electrons_per_atom": 1.9, "centre_eV": -3.14, "lower_mark_eV": -6.8, "upper_mark_eV": -0.4}, "La 4f": {"electrons_per_atom": 0.2, "centre_eV": -2.54, "lower_mark_eV": -5.1, "upper_mark_eV": -0.7}, "Re 5d": {"electrons_per_atom": 6.0, "centre_eV": -1.83, "lower_mark_eV": -2.5, "upper_mark_eV": -1.2}, "Br 4p": {"electrons_per_atom": 5.3, "centre_eV": -5.07, "lower_mark_eV": -5.9, "upper_mark_eV": -4.4}}, "shares_within_0.3_eV_of_the_valence_band_top_percent": {"La 5d": 74, "La 4f": 5, "Br 4p": 4, "Re 5d": 1, "the rest": 15}, "shares_within_0.3_eV_of_the_conduction_band_bottom_percent": {"La 5d": 70, "La 4f": 9, "Br 4p": 6, "Re 5d": 2, "the rest": 13}, "shares_of_the_highest_filled_state_percent": {"La 5d": 69, "Br 4p": 7, "La 4f": 7, "the rest": 17}, "shares_of_the_lowest_empty_state_percent": {"La 5d": 76, "La 4f": 5, "Re 5d": 2, "Br 4p": 2, "the rest": 15}, "other_spins_edge_below_the_valence_band_top_eV": 0.1, "other_spins_edge_above_the_conduction_band_bottom_eV": 0.05, "top_and_bottom_have_opposite_spins": false}, "structure": {"cell": {"a": 9.722, "b": 10.612, "c": 11.126, "alpha": 90.13, "beta": 66.32, "gamma": 68.01}, "sites": [["La", "2i", 0.1872, 0.4256, 0.2798], ["La", "2i", 0.2384, 0.0958, 0.0552], ["La", "2i", 0.3259, 0.7404, 0.8111], ["La", "2i", 0.4092, 0.0488, 0.3336], ["La", "2i", 0.4748, 0.7045, 0.0948], ["Re", "2i", 0.4705, 0.1819, 0.1093], ["Br", "1a", 0, 0, 0], ["Br", "2i", 0.0748, 0.6369, 0.7685], ["Br", "2i", 0.117, 0.3003, 0.5278], ["Br", "2i", 0.1675, 0.9501, 0.2979], ["Br", "2i", 0.2364, 0.5924, 0.0514], ["Br", "2i", 0.2973, 0.2333, 0.8089], ["Br", "2i", 0.3567, 0.8896, 0.5819], ["Br", "2i", 0.4013, 0.5409, 0.3437]], "relaxed_in": "r²SCAN+rVV10", "starting_structure": "a guess, made by putting other elements into another crystal's structure, and relaxing or resizing it with learned potentials"}, "ground_state": {"method": "r²SCAN+rVV10", "program": "our DFT code", "energy_above_hull_meV_per_atom": 25, "magnetic_order": "ferromagnetic", "kind_of_order_is_decided_in_this_method": false}, "notes_on_the_results": {"notes": ["The remaining notes are on the crystal's structure and ground state.", "In r²SCAN+rVV10, a gap as narrow as this crystal's is often half the real one, or less."]}, "run_times": {"this_property": ["Our DFT code, r²SCAN+rVV10 single point with density of states (27 atoms, 36 k-points, 252-point k-mesh for the density of states, spin-polarised): 11 min on 16 vCPUs (Intel Xeon)."]}}